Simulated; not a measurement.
{"property": "how strain changes a point defect's energies", "host": "zircon-type ZrSiO4", "formula": "ZrSiO4", "defect": "F on a site of O", "symbol": "F_O", "method": "Plane-wave PAW DFT, in a supercell of 180 sites with one k-point away from Γ, Gaussian smearing of 0.01 eV and no symmetry, at 0 K and without vibrations, dispersion or spin–orbit coupling. Each charge starts from its own lowest site, structure and spin, which a search of many sites, rebonded shapes and random moves had found in r²SCAN and HSE06, without strain and with an older build. HSE06 relaxed the atoms to 0.005 eV/Å without strain, and to 0.01 at each strain of the series. DD-r²SCAN and r²SCAN each moved the atoms again, without strain. Each method has its own lattice and elastic constants, and its cutoff's middle is 510 eV in HSE06, 570 eV in DD-r²SCAN and 570 eV in r²SCAN. DD-r²SCAN is a dielectric-dependent global hybrid on r²SCAN, whose 25.7% of exact exchange is the inverse of r²SCAN's optical permittivity. Each relaxed cell was searched for lower electronic states. A strained one starts from the unstrained structure and magnetic order, so another form may come lower under strain. Dipoles come from the stress less the perfect supercell's, averaged over the defect's own symmetry. Charged formation energies have Kumagai and Oba's correction, with r²SCAN's static permittivity and its slope in the strain. Their dipoles take the band edge's own slope, in place of the program's estimated offset.", "known_error": "Against measurements, and as a share of their mean size, HSE06 missed the volumes of 12 dopants in Si, Ge, GaAs and diamond by 20% on average, the pressure shifts of 16 levels in Si, Ge, GaAs and InP by 19%, and the traceless dipoles of 6 defects in Si and diamond by 26%, with every clear sign right. Most of those levels' shifts are largely the band's own. No other host was checked, and so no oxide or nitride.", "definitions": "Strain and stress are positive in tension. The conventional cell's a lies along x and its b in the plane of x and y, and tensors are listed as xx, yy, zz, yz, xz and xy. The elastic dipole is minus the formation energy's slope in the strain, with the atoms' chemical potentials fixed. The relaxation volume is that energy's slope in the pressure, where 1 Å³ is 6.24 meV/GPa. It's the crystal's change of volume at a fixed number of sites. An atom's listed neighbours are only its nearest, and may leave out bonds that are over about a tenth longer. A charged defect's values depend on where its electrons go, and have the Fermi level tied to the valence band's top unless they name the conduction band. Where a strain splits either edge, dipoles and slopes take its mean, while the series takes the highest valence state and the lowest conduction one. Under biaxial strain the crystal is a film on the named plane with a free face, and under uniaxial stress a bar along the named direction with free sides, both by linear elasticity. Slopes are for the printed orientation under each equivalent plane or direction. The series takes at each sign the one that lowers the energy most, as if the defect could turn. The values hold only for the printed form and its copies under the host's symmetry. Any form on an unlike site or along an unlike bond wasn't strained, though it can lie close in energy and have slopes of the other sign.", "notes": ["By the search it can also take the charge -1, at which it wasn't strained."], "host_crystal": {"space_group": "I4_1/amd", "a_b_c_Å": {"HSE06": [6.616, 6.616, 5.966], "DD-r²SCAN": [6.585, 6.585, 5.952], "r²SCAN": [6.623, 6.623, 5.988]}, "volume_per_atom_Å3": {"HSE06": 10.88, "DD-r²SCAN": 10.75, "r²SCAN": 10.94}, "bulk_modulus_GPa": {"HSE06": 223, "DD-r²SCAN": 238, "r²SCAN": 223}, "elastic_constants_in_HSE06_GPa": {"C11": 415, "C12": 65, "C13": 156, "C33": 491, "C44": 111, "C66": 50}, "band_gap_eV": {"HSE06": 6.49, "DD-r²SCAN": 7.79, "r²SCAN": 5.24}, "gap_under_pressure_meV_per_GPa": {"HSE06": 27.5, "DD-r²SCAN": 26.8, "r²SCAN": 27.6}, "dipole_to_add_per_unit_charge_for_the_conduction_band_in_HSE06_eV": [6.3, 6.3, 5.6, 0.0, 0.0, 0.0]}, "states": [{"charge": 1, "net_spin_μB": 0, "structure_in_HSE06": {"point_group_within_0.1_Å": "m", "in_words": "One F has 1 Si at 1.67 Å and 1 Zr at 2.32 Å, and lies 0.17 Å from a site of O, which in the perfect crystal has 3 neighbours at a mean 2.01 Å.", "nearest_atoms_Å": ["F 0.00 0.00 0.00", "Si 0.00 1.35 0.98", "Zr 0.00 -2.25 -0.58"]}, "Bader_charges_and_volumes_in_HSE06": "F -0.88 e and 11.8 Å³; the perfect host's O -1.53 e and 13.3 Å³; the perfect host's Si +3.30 e and 2.8 Å³; the perfect host's Zr +2.81 e and 9.5 Å³", "elastic_dipole_eV": {"HSE06": [-1.3, 4.4, 2.1, -1.3, 0.0, 0.0], "DD-r²SCAN": [-1.2, 4.3, 1.6, -1.4, 0.0, 0.0], "r²SCAN": [-1.1, 4.1, 1.5, -1.2, 0.0, 0.0]}, "relaxation_volume_Å3": {"HSE06": 1.2, "DD-r²SCAN": 1.0, "r²SCAN": 1.1}, "relaxation_volume_with_the_Fermi_level_at_the_conduction_band_Å3": {"HSE06": 5.6, "DD-r²SCAN": 5.3, "r²SCAN": 5.5}, "slopes_of_the_formation_energy": {"meV_per_%_of_biaxial_strain": {"(0 0 1)": {"HSE06": -18, "DD-r²SCAN": -21, "r²SCAN": -20}}, "meV_per_%_of_strain_under_uniaxial_stress": {"[1 0 0]": {"HSE06": 21, "DD-r²SCAN": 19, "r²SCAN": 17}, "[0 1 0]": {"HSE06": -38, "DD-r²SCAN": -39, "r²SCAN": -37}}}}], "agreement_of_the_methods": "Each of the defect's volumes and slopes has 3 methods. Of the 5 that aren't close to zero, they agree on every sign, and their range is a median 13% of the largest size.", "series_in_HSE06": {"hydrostatic_pressure": {"volume_change_%": [-1.5, 0.0, 1.5], "pressure_GPa": [3.49, 0.0, -3.21], "band_gap_eV": [6.585, 6.493, 6.4], "charge_+1": {"change_in_formation_energy_meV": [25, 0, -26], "the_same_at_the_conduction_band_meV": [117, 0, -119], "mean_distance_from_F_to_its_1_nearest_Si_Å": [1.664, 1.668, 1.671]}}, "biaxial_strain_on_(0 0 1)": {"strain_%": [-2.0, -1.0, 0.0, 1.0, 2.0], "stress_GPa": [-8.5, -4.03, 0.0, 3.61, 6.8], "volume_change_per_unit_strain": 1.37, "band_gap_eV": [6.677, 6.583, 6.493, 6.401, 6.307], "rise_of_the_valence_top_beyond_its_mean_slope_meV": [0, 2, 0, 2, 7], "charge_+1": {"change_in_formation_energy_meV": [36, 21, 0, -16, -29], "the_same_at_the_conduction_band_meV": [220, 111, 0, -108, -215], "mean_distance_from_F_to_its_1_nearest_Si_Å": [1.663, 1.666, 1.668, 1.668, 1.668]}}, "uniaxial_stress_along_[1 0 0]_unless_another_is_named": {"strain_%": [-1.0, 0.0, 1.0], "stress_GPa": [-3.79, 0.0, 3.49], "volume_change_per_unit_strain": 0.65, "band_gap_eV": [6.536, 6.493, 6.449], "charge_+1": {"direction": ["[1 0 0]", null, "[0 1 0]"], "change_in_formation_energy_meV": [-21, 0, -39], "the_same_at_the_conduction_band_meV": [22, 0, -83], "mean_distance_from_F_to_its_1_nearest_Si_Å": [1.665, 1.668, 1.666]}}}, "run_times": ["HSE06 relaxation and search for lower states of the perfect supercell, in the DFT code (180 atoms): 40 s on one H100.", "HSE06 relaxation and search for lower states, in the DFT code (180 atoms): 33 s on one H200.", "HSE06 relaxations and searches for lower states under strain of the perfect supercell, in the DFT code, 4 runs (180 atoms): 57 to 122 s each on one H200.", "HSE06 relaxations and searches for lower states under strain, in the DFT code (180 atoms): 295 s on one H200.", "DD-r²SCAN relaxation and search for lower states of the perfect supercell, in the DFT code (180 atoms): 60 s on one H100.", "DD-r²SCAN relaxation and search for lower states, in the DFT code (180 atoms): 62 s on one H200.", "r²SCAN relaxation and search for lower states of the perfect supercell, in the DFT code (180 atoms): 416 s on 8 vCPUs (AMD EPYC).", "r²SCAN relaxation and search for lower states, in the DFT code (180 atoms): 271 s on 8 vCPUs (Intel Xeon)."]}